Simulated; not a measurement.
{"formula": "RbAlH2", "space_group": "Pnma", "property": "band gap", "method": {"name": "HSE06, without phonons or spin–orbit coupling, but for the values that name the coupling", "program": "dft", "known_error": "In our tests on 150 semiconductors to which it gave 1 to 4 eV, HSE06 missed the measured gap by 0.3 eV on average, and was up to about 1 eV too narrow in ionic ones."}, "values": {"band_gap_eV": 1.81, "gap_type": "direct", "valence_top_at": "Γ", "conduction_bottom_at": "Γ", "least_direct_gap_eV": 1.81, "band_gap_with_spin_orbit_eV": 1.81}, "structure": {"cell": {"a": 7.493, "b": 4.672, "c": 9.609}, "sites": [["Rb", "4c", 0.1155, 0.25, 0.1718], ["Al", "4c", 0.0681, 0.25, 0.5378], ["H", "4c", 0.1034, 0.25, 0.7101], ["H", "4c", 0.2834, 0.25, 0.4863]], "relaxed_in": "r²SCAN", "starting_structure": "a guess, made by putting other elements into another crystal's structure, and relaxing or resizing it with learned potentials"}, "ground_state": {"method": "r²SCAN", "program": "dft", "energy_above_hull_meV_per_atom": 3, "band_gap_eV": 1.51, "magnetic_order": "none"}, "notes_on_the_results": {"notes": ["Spin–orbit coupling doesn't change the gap in r²SCAN on this structure, and so is taken not to change HSE06's."]}, "run_times": {"this_property": ["HSE06 single point with band energies (16 atoms, 45 k-points, bands at 4 k-points): 14 s on 16 vCPUs (Intel Xeon).", "r²SCAN+SOC single point with band energies (16 atoms, 45 k-points, with a search for the band edges over many further k-points): 11 s on 16 vCPUs (Intel Xeon).", "Together these used 6.7 vCPU-minutes.", "Of these, the runs added for a study of the band edges with spin–orbit coupling (methods run: r²SCAN+SOC) used 2.9 vCPU-minutes.", "A calculation may also rest on runs that weren't added for it."]}}